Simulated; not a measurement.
{"material": "P6₃/mmc Ti₂AlC(0001) on F-43m InAs(110)", "family": "metals on semiconductors and insulators", "design": {"substrate": "InAs", "film": "Ti2AlC", "fit": 1}, "method": "One abrupt interface between two stoichiometric slabs in vacuum, at 0 K, with the film strained to the substrate. Indices are on the axes of each space group's standard setting. Each crystal was relaxed beforehand in r²SCAN+rVV10 in VASP. The learned potential PET-MAD ranked its faces and endings, and with D3 chose the arrangement, and but for magnetic metals and some other magnets set the film's thinning and inner displacements and each slab's far face, which DFT holds as they are. r²SCAN+rVV10 in our DFT code (PAW, 480 eV, dipole correction) relaxed up to 6 Å on each side of the interface, and the same atoms of each slab alone, for up to three pairs of endings. The values are those of the pair with the highest work of separation less the cost of its two cuts, which is the potential's less what the bare slabs gain in DFT. Band edges are those of the unstrained bulk crystals in HSE06, plus any spin–orbit shift from r²SCAN in VASP, lined up by the atoms' potentials in each slab's middle, and followed to the interface along any field there.", "check_against_measurements": {"summary": "The barriers were compared with published measurements on 249 pairs, whatever face was measured and with a pair's two barriers related by its measured gap, and were 0.45 eV off for electrons and 0.53 for holes (root mean square), with the largest misses on wide gaps. Their differences between two substrates under one metal beat predicting none, though for electrons only narrowly without the gaps of over 5 eV, but those between two metals on one substrate didn't: they were 0.44 eV off against 0.38, though 70% of those measured at 0.2 eV or more had the right sign. The works were compared with those of 62 pairs, mostly from liquid drops on ceramics or glass and then raised by 28% (the median by which the solid metals' calculated surface energies exceed their liquids' measured surface tensions), and were 0.76 J/m² too high on average, most of all on nitrides, SiC and diamond, and their differences were worse than predicting none (1.04 against 0.54 J/m²). The dipole is unchecked. Where two metals' barriers were calculated to differ by 0.65 eV or more, the measured difference was typically a third of that, so a ranking of metals is the calculation's, and may not hold in real contacts. The 25 electron barriers that were calculated at 0.6 eV or less, with 1.5 eV or more for holes, were 0.5 eV too low on average. About a fifth of the library was added after this comparison: most of its magnets, ordered alloys and semimetals, every crystal of over 24 atoms, and those with Pr, Nd or a noble gas. Eleven electron barriers with those metals, seven of them Cr's, were then 0.77 eV off, or 0.43 without Cr on BN, which was 2.2 eV too low. Three more were stopped unfinished.", "properties": {"electron barrier": {"bar": "missed, with an error in a change of substrate of 0.63 eV, against a bar of 0.40 and 1.31 for predicting no change", "least_change_taken_as_resolved": "0.65 eV"}, "hole barrier": {"bar": "missed, with an error in a change of substrate of 0.80 eV, against a bar of 0.40 and 1.71 for predicting no change", "least_change_taken_as_resolved": "0.8 eV"}}, "failed": {"a barrier's change between two metals on one substrate": "an error of 0.44 eV, against a bar of 0.40 and 0.38 for predicting no change", "work of separation": "an error in a change of 1.04 J/m², against a bar of 0.45 and 0.54 for predicting no change"}}, "known_limit": "Against measurements of liquid metals on crystals with a gap, this method's works of separation did worse than predicting no change. They are those of ideal, clean faces, and can be many times the measured ones, above all on diamond, SiC and nitrides. Our DFT code often warns that a k-mesh, which is shifted off Γ, lacks the crystal's symmetry. For 107 bulk crystals with that warning, the HSE06 gaps were within 0.1 eV of VASP's. Its effect on the slabs is untested.", "warnings": ["Nothing tests how far the two crystals would react in time, or whether this interface could be grown. Other faces, endings or oxygen contents can give very different values."], "caution": "Some of these results are doubtful; see the notes after them.", "substrate": {"formula": "InAs", "space_group": "F-43m", "lattice_lengths_A": [6.088, 6.088, 6.088], "face": "(110)", "cells_in_the_ending": 1, "outer_planes_before_relaxing": "InAs, InAs at 2.2 Å", "on_the_relaxed_bare_face": "each element's outermost atom lies at a depth of 0.0 Å for As and 0.7 Å for In", "hse06_gap_eV": 0.29, "r2scan_rvv10_gap_without_spin_orbit_coupling_eV": 0.12, "spin_orbit_coupling_included": true, "bare_ionisation_energy_eV": 5.13, "bare_electron_affinity_eV": 4.84}, "film": {"formula": "Ti2AlC", "space_group": "P6_3/mmc", "lattice_lengths_A": [3.052, 3.052, 13.682], "face": "(0001)", "cells_in_the_ending": 1, "outer_planes_before_relaxing": "Ti, C at 1.1 Å, Ti at 2.3 Å", "on_the_relaxed_bare_face": "each element's outermost atom lies at a depth of 0.0 Å for Ti, 1.1 Å for C and 4.5 Å for Al", "note": "The lattice lengths are the unstrained crystal's, and the bare levels the strained film's.", "bare_work_function_eV": 4.82}, "fit": "16 cells of Ti₂AlC(0001) on 5 of InAs(110), with [11-20] along [001], in 131.0 Å² and 238 atoms; the film is strained by +1.8% and −0.3% in the plane and −0.4% along its normal", "values": {"electron_barrier_eV": -0.6, "hole_barrier_eV": 0.89, "work_of_separation_J_per_m2": 2.8, "shortest_distance_across_A": 2.46, "interface_dipole_eV": 0.58}, "standard_errors": {"electron_barrier_eV": 0.6, "hole_barrier_eV": 0.6, "interface_dipole_eV": 0.6}, "definitions": {"electron_barrier_eV": "The substrate's conduction edge less the Fermi level.", "hole_barrier_eV": "The Fermi level less the substrate's valence edge.", "work_of_separation_J_per_m2": "The energy to part the interface into two relaxed slabs, with the film still strained.", "shortest_distance_across_A": "The shortest distance between an atom of the substrate and one of the film.", "interface_dipole_eV": "How far joining raises the film's levels against the substrate's, from where a common vacuum level puts them.", "standard_errors": "Rough allowances for tied endings, a field in a slab, charge in r²SCAN's bands or a semimetal's gap on the k-mesh. They aren't statistical, and leave out the method's own error."}, "search": ["the learned potential PET-MAD, with D3's dispersion, relaxed 32 placings of 2 pairs of endings, and has a work of separation of 2.95 J/m² for this one", "InAs ends, before relaxing and in one cell of its face, in InAs, InAs at 2.2 Å", "Ti₂AlC ends, before relaxing and in one cell of its face, in Ti, C at 1.1 Å, Ti at 2.3 Å"], "other_endings": [], "bonding": "shortest distance across 2.46 Å (Ti–As, the film's atom first); contacts within 1.17 times their covalent radii and 0.7 Å of both atoms' shortest: Ti–As 10.7 per nm² at 2.46–2.94 Å, Ti–In 10.7 per nm² at 2.66–3.35 Å", "structure": {"cell_A": [[0.0, 6.088, 0.0], [-21.523, 0.0, 0.0], [0.0, 0.0, 50.4]], "symbols": "In As In As In As In As In As In As In As In As In As In As In As In As In As In As In As In As In As In As In As In As In As In As In As In As In As In As In As In As In As In As In As In As In As In As In As In As In As In As In As In As In As In As In As In As In As In As In As In As In As In As In As In As In As In As In As Al Ti C Ti Al Ti C Ti Al Ti C Ti Al Ti C Ti Al Ti C Ti Al Ti C Ti Al Ti C Ti Al Ti C Ti Al Ti C Ti Al Ti C Ti Al Ti C Ti Al Ti C Ti Al Ti C Ti Al Ti C Ti Al Ti C Ti Al Ti C Ti Al Ti C Ti Al Ti C Ti Al Ti C Ti Al Ti C Ti Al Ti C Ti Al Ti C Ti Al Ti C Ti Al Ti C Ti Al Ti C Ti Al Ti C Ti Al Ti C Ti Al Ti C Ti Al Ti C Ti Al Ti C Ti Al Ti C Ti Al Ti C Ti", "substrate_atoms": 110, "positions_from_the_learned_potential_A": [[-17.22, 0.43, 8.22], [-15.06, 1.72, 7.49], [-15.06, 3.03, 9.8], [-17.21, 4.55, 9.93], [-17.22, 0.02, 12.08], [-15.06, 1.55, 12.02], [-15.07, 3.04, 14.2], [-17.22, 4.57, 14.2], [-12.91, 6.09, 16.35], [-15.07, 1.52, 16.35], [-15.07, 3.04, 18.5], [-12.91, 4.57, 18.5], [-17.22, 0.0, 20.65], [-15.07, 1.52, 20.65], [-15.07, 3.04, 22.8], [-17.22, 4.57, 22.8], [-17.25, 0.09, 24.86], [-15.1, 1.58, 25.03], [-15.08, 3.18, 27.12], [-17.28, 4.59, 26.95], [-17.29, 5.55, 29.31], [-15.06, 2.75, 29.71], [-12.91, 0.43, 8.22], [-10.76, 1.72, 7.49], [-10.75, 3.03, 9.8], [-12.91, 4.55, 9.93], [-12.91, 0.02, 12.08], [-10.76, 1.55, 12.02], [-10.76, 3.04, 14.2], [-12.91, 4.57, 14.2], [-8.61, 6.09, 16.35], [-10.76, 1.52, 16.35], [-10.76, 3.04, 18.5], [-8.61, 4.57, 18.5], [-12.91, 0.0, 20.65], [-10.76, 1.52, 20.65], [-10.76, 3.04, 22.8], [-12.91, 4.57, 22.8], [-12.96, 0.1, 24.84], [-10.74, 1.45, 24.91], [-10.76, 3.07, 26.9], [-12.88, 4.6, 26.89], [-12.33, 5.27, 29.32], [-10.79, 2.83, 29.58], [-8.61, 0.43, 8.22], [-6.45, 1.72, 7.49], [-6.45, 3.03, 9.8], [-8.6, 4.55, 9.93], [-8.61, 0.02, 12.08], [-6.45, 1.55, 12.02], [-6.46, 3.04, 14.2], [-8.61, 4.57, 14.2], [-4.3, 6.09, 16.35], [-6.46, 1.52, 16.35], [-6.46, 3.04, 18.5], [-4.3, 4.57, 18.5], [-8.61, 0.0, 20.65], [-6.46, 1.52, 20.65], [-6.46, 3.04, 22.8], [-8.61, 4.57, 22.8], [-8.52, 0.06, 24.85], [-6.39, 1.54, 25.01], [-6.52, 2.95, 27.23], [-8.59, 4.53, 26.91], [-8.95, 5.31, 29.3], [-6.76, 1.62, 29.57], [-4.3, 0.43, 8.22], [-2.15, 1.72, 7.49], [-2.14, 3.03, 9.8], [-4.3, 4.55, 9.93], [-4.3, 0.02, 12.08], [-2.15, 1.55, 12.02], [-2.15, 3.04, 14.2], [-4.3, 4.57, 14.2], [-0.0, 6.09, 16.35], [-2.15, 1.52, 16.35], [-2.15, 3.04, 18.5], [-0.0, 4.57, 18.5], [-4.3, 0.0, 20.65], [-2.15, 1.52, 20.65], [-2.15, 3.04, 22.8], [-4.3, 4.57, 22.8], [-4.29, 6.05, 24.96], [-2.18, 1.53, 25.03], [-2.18, 3.05, 27.2], [-4.38, 4.54, 27.17], [-4.28, 5.94, 29.34], [-2.0, 1.66, 29.52], [-21.52, 0.43, 8.22], [-19.37, 1.72, 7.49], [-19.36, 3.03, 9.8], [-21.51, 4.55, 9.93], [-21.52, 0.02, 12.08], [-19.37, 1.55, 12.02], [-19.37, 3.04, 14.2], [0.0, 4.57, 14.2], [-17.22, 6.09, 16.35], [-19.37, 1.52, 16.35], [-19.37, 3.04, 18.5], [-17.22, 4.57, 18.5], [0.0, 0.0, 20.65], [-19.37, 1.52, 20.65], [-19.37, 3.04, 22.8], [0.0, 4.57, 22.8], [-0.04, 0.01, 24.92], [-19.42, 1.53, 24.98], [-19.37, 2.99, 27.15], [-21.52, 4.53, 27.06], [-21.39, 5.83, 29.27], [-19.36, 1.7, 29.52], [-9.71, 6.06, 42.91], [-10.63, 1.49, 40.68], [-11.53, 6.06, 39.53], [-9.74, 6.06, 38.39], [-10.64, 1.5, 36.14], [-9.73, 6.06, 33.88], [-11.54, 6.05, 32.78], [-10.65, 1.45, 31.62], [-7.02, 4.54, 42.91], [-7.94, 6.06, 40.68], [-8.84, 4.54, 39.53], [-7.05, 4.54, 38.39], [-7.95, 6.06, 36.14], [-7.05, 4.54, 33.89], [-8.83, 4.55, 32.74], [-7.89, 0.0, 31.66], [-9.71, 3.01, 42.91], [-10.63, 4.54, 40.68], [-11.53, 3.01, 39.53], [-9.74, 3.02, 38.39], [-10.64, 4.54, 36.14], [-9.72, 3.02, 33.88], [-11.51, 3.01, 32.77], [-10.63, 4.54, 31.6], [-7.02, 1.49, 42.91], [-7.94, 3.02, 40.68], [-8.84, 1.49, 39.53], [-7.05, 1.49, 38.39], [-7.95, 3.02, 36.14], [-7.05, 1.5, 33.9], [-8.84, 1.51, 32.7], [-7.92, 3.03, 31.56], [-4.33, 6.06, 42.91], [-5.25, 1.49, 40.68], [-6.15, 6.06, 39.53], [-4.36, 6.06, 38.39], [-5.26, 1.5, 36.14], [-4.34, 6.07, 33.92], [-6.12, 6.05, 32.76], [-5.25, 1.48, 31.64], [-1.64, 4.54, 42.91], [-2.56, 6.06, 40.68], [-3.46, 4.54, 39.53], [-1.67, 4.54, 38.39], [-2.57, 6.06, 36.14], [-1.67, 4.54, 33.91], [-3.46, 4.55, 32.78], [-2.54, 6.06, 31.62], [-4.33, 3.01, 42.91], [-5.25, 4.54, 40.68], [-6.15, 3.01, 39.53], [-4.36, 3.02, 38.39], [-5.26, 4.54, 36.14], [-4.35, 3.01, 33.9], [-6.16, 3.01, 32.76], [-5.22, 4.52, 31.68], [-1.64, 1.49, 42.91], [-2.56, 3.02, 40.68], [-3.46, 1.49, 39.53], [-1.67, 1.49, 38.39], [-2.57, 3.02, 36.14], [-1.66, 1.48, 33.9], [-3.44, 1.49, 32.75], [-2.55, 3.03, 31.64], [-20.48, 6.06, 42.91], [-21.39, 1.49, 40.68], [-0.77, 6.06, 39.53], [-20.5, 6.06, 38.39], [-21.4, 1.5, 36.14], [-20.5, 6.07, 33.91], [-0.76, 6.06, 32.76], [-21.4, 1.48, 31.57], [-17.79, 4.54, 42.91], [-18.7, 6.06, 40.68], [-19.6, 4.54, 39.53], [-17.81, 4.54, 38.39], [-18.71, 6.06, 36.14], [-17.81, 4.53, 33.89], [-19.61, 4.54, 32.76], [-18.74, 6.07, 31.63], [-20.48, 3.01, 42.91], [-21.39, 4.54, 40.68], [-0.77, 3.01, 39.53], [-20.5, 3.02, 38.39], [-21.4, 4.54, 36.14], [-20.51, 3.01, 33.9], [-0.78, 2.99, 32.76], [-21.39, 4.52, 31.72], [-17.79, 1.49, 42.91], [-18.7, 3.02, 40.68], [-19.6, 1.49, 39.53], [-17.81, 1.49, 38.39], [-18.71, 3.02, 36.14], [-17.81, 1.49, 33.89], [-19.61, 1.5, 32.77], [-18.72, 3.03, 31.61], [-15.1, 6.06, 42.91], [-16.01, 1.49, 40.68], [-16.91, 6.06, 39.53], [-15.12, 6.06, 38.39], [-16.02, 1.5, 36.14], [-15.13, 6.05, 33.9], [-16.93, 6.04, 32.77], [-16.01, 1.47, 31.62], [-12.4, 4.54, 42.91], [-13.32, 6.06, 40.68], [-14.22, 4.54, 39.53], [-12.43, 4.54, 38.39], [-13.33, 6.06, 36.14], [-12.42, 4.52, 33.9], [-14.21, 4.53, 32.74], [-13.34, 6.08, 31.71], [-15.1, 3.01, 42.91], [-16.01, 4.54, 40.68], [-16.91, 3.01, 39.53], [-15.12, 3.02, 38.39], [-16.02, 4.54, 36.14], [-15.12, 3.02, 33.9], [-16.92, 3.0, 32.72], [-16.0, 4.51, 31.62], [-12.4, 1.49, 42.91], [-13.32, 3.02, 40.68], [-14.22, 1.49, 39.53], [-12.43, 1.49, 38.39], [-13.33, 3.02, 36.14], [-12.43, 1.5, 33.9], [-14.23, 1.52, 32.76], [-13.3, 3.04, 31.57]], "relaxed_positions_A": [[-17.22, 0.43, 8.22], [-15.06, 1.72, 7.49], [-15.06, 3.03, 9.8], [-17.21, 4.55, 9.93], [-17.22, 0.02, 12.08], [-15.06, 1.55, 12.02], [-15.07, 3.04, 14.2], [-17.22, 4.57, 14.2], [-12.91, 6.09, 16.35], [-15.07, 1.52, 16.35], [-15.07, 3.04, 18.5], [-12.91, 4.57, 18.5], [-17.22, 0.0, 20.65], [-15.07, 1.52, 20.65], [-15.07, 3.04, 22.8], [-17.22, 4.57, 22.8], [-17.26, 0.08, 24.87], [-15.1, 1.59, 25.01], [-15.07, 3.19, 27.13], [-17.24, 4.66, 26.99], [-17.03, 5.76, 29.33], [-15.13, 2.78, 29.71], [-12.91, 0.43, 8.22], [-10.76, 1.72, 7.49], [-10.75, 3.03, 9.8], [-12.91, 4.55, 9.93], [-12.91, 0.02, 12.08], [-10.76, 1.55, 12.02], [-10.76, 3.04, 14.2], [-12.91, 4.57, 14.2], [-8.61, 6.09, 16.35], [-10.76, 1.52, 16.35], [-10.76, 3.04, 18.5], [-8.61, 4.57, 18.5], [-12.91, 0.0, 20.65], [-10.76, 1.52, 20.65], [-10.76, 3.04, 22.8], [-12.91, 4.57, 22.8], [-12.96, 0.1, 24.86], [-10.73, 1.45, 24.89], [-10.77, 3.06, 26.92], [-12.88, 4.61, 26.9], [-12.34, 5.26, 29.34], [-10.84, 2.8, 29.6], [-8.61, 0.43, 8.22], [-6.45, 1.72, 7.49], [-6.45, 3.03, 9.8], [-8.6, 4.55, 9.93], [-8.61, 0.02, 12.08], [-6.45, 1.55, 12.02], [-6.46, 3.04, 14.2], [-8.61, 4.57, 14.2], [-4.3, 6.09, 16.35], [-6.46, 1.52, 16.35], [-6.46, 3.04, 18.5], [-4.3, 4.57, 18.5], [-8.61, 0.0, 20.65], [-6.46, 1.52, 20.65], [-6.46, 3.04, 22.8], [-8.61, 4.57, 22.8], [-8.51, 0.05, 24.88], [-6.39, 1.56, 25.0], [-6.53, 2.94, 27.28], [-8.6, 4.51, 26.9], [-8.91, 5.31, 29.33], [-6.8, 1.59, 29.58], [-4.3, 0.43, 8.22], [-2.15, 1.72, 7.49], [-2.14, 3.03, 9.8], [-4.3, 4.55, 9.93], [-4.3, 0.02, 12.08], [-2.15, 1.55, 12.02], [-2.15, 3.04, 14.2], [-4.3, 4.57, 14.2], [0.0, 6.09, 16.35], [-2.15, 1.52, 16.35], [-2.15, 3.04, 18.5], [0.0, 4.57, 18.5], [-4.3, 0.0, 20.65], [-2.15, 1.52, 20.65], [-2.15, 3.04, 22.8], [-4.3, 4.57, 22.8], [-4.29, 6.05, 24.98], [-2.17, 1.54, 25.03], [-2.16, 3.04, 27.26], [-4.37, 4.52, 27.15], [-4.28, 5.92, 29.34], [-1.99, 1.65, 29.55], [-21.52, 0.43, 8.22], [-19.37, 1.72, 7.49], [-19.36, 3.03, 9.8], [-21.51, 4.55, 9.93], [-21.52, 0.02, 12.08], [-19.37, 1.55, 12.02], [-19.37, 3.04, 14.2], [0.0, 4.57, 14.2], [-17.22, 6.09, 16.35], [-19.37, 1.52, 16.35], [-19.37, 3.04, 18.5], [-17.22, 4.57, 18.5], [0.0, 0.0, 20.65], [-19.37, 1.52, 20.65], [-19.37, 3.04, 22.8], [0.0, 4.57, 22.8], [-0.02, 0.02, 24.95], [-19.4, 1.56, 24.99], [-19.32, 3.04, 27.2], [-21.5, 4.53, 27.07], [-21.36, 5.83, 29.29], [-19.37, 1.7, 29.52], [-9.73, 6.05, 42.93], [-10.65, 1.48, 40.71], [-11.55, 6.05, 39.55], [-9.76, 6.05, 38.41], [-10.66, 1.48, 36.17], [-9.73, 6.05, 33.9], [-11.55, 6.03, 32.79], [-10.65, 1.44, 31.64], [-7.04, 4.53, 42.93], [-7.96, 6.05, 40.71], [-8.86, 4.53, 39.55], [-7.06, 4.53, 38.41], [-7.97, 6.05, 36.17], [-7.05, 4.53, 33.91], [-8.84, 4.54, 32.76], [-7.89, -0.01, 31.67], [-9.73, 3.0, 42.93], [-10.65, 4.53, 40.71], [-11.55, 3.0, 39.55], [-9.76, 3.0, 38.41], [-10.66, 4.53, 36.17], [-9.73, 3.01, 33.89], [-11.51, 3.0, 32.76], [-10.63, 4.53, 31.62], [-7.04, 1.48, 42.93], [-7.96, 3.0, 40.71], [-8.86, 1.48, 39.55], [-7.06, 1.48, 38.41], [-7.97, 3.01, 36.17], [-7.05, 1.5, 33.91], [-8.84, 1.51, 32.71], [-7.92, 3.03, 31.58], [-4.35, 6.05, 42.93], [-5.27, 1.48, 40.71], [-6.17, 6.05, 39.55], [-4.37, 6.05, 38.41], [-5.28, 1.48, 36.17], [-4.35, 6.07, 33.92], [-6.12, 6.05, 32.76], [-5.25, 1.48, 31.64], [-1.66, 4.53, 42.93], [-2.58, 6.05, 40.71], [-3.48, 4.53, 39.55], [-1.68, 4.53, 38.41], [-2.59, 6.05, 36.17], [-1.68, 4.53, 33.93], [-3.47, 4.54, 32.77], [-2.55, 6.05, 31.63], [-4.35, 3.0, 42.93], [-5.27, 4.53, 40.71], [-6.17, 3.0, 39.55], [-4.37, 3.0, 38.41], [-5.28, 4.53, 36.17], [-4.35, 3.01, 33.91], [-6.16, 3.0, 32.75], [-5.24, 4.52, 31.68], [-1.66, 1.48, 42.93], [-2.58, 3.0, 40.71], [-3.48, 1.48, 39.55], [-1.68, 1.48, 38.41], [-2.59, 3.01, 36.17], [-1.67, 1.47, 33.91], [-3.44, 1.49, 32.74], [-2.54, 3.04, 31.65], [-20.49, 6.05, 42.93], [-21.41, 1.48, 40.71], [-0.79, 6.05, 39.55], [-20.52, 6.05, 38.41], [-21.42, 1.48, 36.17], [-20.5, 6.07, 33.92], [-0.77, 6.05, 32.78], [-21.41, 1.47, 31.59], [-17.8, 4.53, 42.93], [-18.72, 6.05, 40.71], [-19.62, 4.53, 39.55], [-17.83, 4.53, 38.41], [-18.73, 6.05, 36.17], [-17.82, 4.52, 33.9], [-19.62, 4.53, 32.76], [-18.75, 6.04, 31.62], [-20.49, 3.0, 42.93], [-21.41, 4.53, 40.71], [-0.79, 3.0, 39.55], [-20.52, 3.0, 38.41], [-21.42, 4.53, 36.17], [-20.51, 2.99, 33.92], [-0.78, 2.98, 32.77], [-21.41, 4.51, 31.73], [-17.8, 1.48, 42.93], [-18.72, 3.0, 40.71], [-19.62, 1.48, 39.55], [-17.83, 1.48, 38.41], [-18.73, 3.01, 36.17], [-17.82, 1.48, 33.89], [-19.61, 1.49, 32.76], [-18.73, 3.03, 31.63], [-15.11, 6.05, 42.93], [-16.03, 1.48, 40.71], [-16.93, 6.05, 39.55], [-15.14, 6.05, 38.41], [-16.04, 1.48, 36.17], [-15.14, 6.04, 33.92], [-16.94, 6.03, 32.77], [-15.99, 1.45, 31.64], [-12.42, 4.53, 42.93], [-13.34, 6.05, 40.71], [-14.24, 4.53, 39.55], [-12.45, 4.53, 38.41], [-13.35, 6.05, 36.17], [-12.43, 4.5, 33.91], [-14.22, 4.52, 32.75], [-13.34, 6.07, 31.73], [-15.11, 3.0, 42.93], [-16.03, 4.53, 40.71], [-16.93, 3.0, 39.55], [-15.14, 3.0, 38.41], [-16.04, 4.53, 36.17], [-15.12, 3.01, 33.91], [-16.92, 2.99, 32.73], [-16.01, 4.51, 31.63], [-12.42, 1.48, 42.93], [-13.34, 3.0, 40.71], [-14.24, 1.48, 39.55], [-12.45, 1.48, 38.41], [-13.35, 3.01, 36.17], [-12.43, 1.5, 33.91], [-14.24, 1.51, 32.77], [-13.32, 3.02, 31.58]], "largest_force_eV_per_A": 0.025}, "notes_on_the_results": {"warnings": ["r²SCAN all but closes InAs's gap, so its edges are less sure.", "The Fermi level has reached r²SCAN's own conduction band, whose carriers hold it back, so the barriers are less sure. The edges are read just behind the relaxed atoms.", "A negative barrier's size isn't reliable, since the edges were corrected after the charge had settled, and the k-mesh misses the band's extremum. It means that there is little or no barrier, and that the other is about the gap.", "The joined cell has rearranged, moving an atom of As in InAs by 1.3 Å, and another search could end elsewhere.", "The crystals have begun to react or mix, and the values include that. These atoms have lost at least half of their shortest bonds to their own crystal, and are bonded to the other: 1 As of InAs (from In to Ti)."]}, "run_times": ["structure search with the learned potential PET-MAD and D3 (238 atoms): 402 s on 16 vCPUs (AMD EPYC).", "r²SCAN+rVV10 potentials and edges of a bulk crystal in our DFT code (2 atoms): 4 s on 16 vCPUs (AMD EPYC).", "HSE06 band edges of a bulk crystal in our DFT code (2 atoms): 6 s on 16 vCPUs (AMD EPYC).", "r²SCAN+rVV10 relaxation of a slab in our DFT code (238 atoms): 1,105 s on 60 vCPUs (Intel Xeon).", "r²SCAN+rVV10 single point of a slab in our DFT code (238 atoms): 409 s on 60 vCPUs (AMD EPYC).", "r²SCAN+rVV10 relaxation of a slab in our DFT code, 2 runs (110 to 128 atoms): 286 to 499 s each on 16 vCPUs (AMD EPYC).", "r²SCAN+rVV10 single point of a slab in our DFT code, 2 runs (110 to 128 atoms): 136 to 250 s each on 16 vCPUs (AMD EPYC)."]}